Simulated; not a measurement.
{"series": "Adsorption of TiCl4 on bare oxides", "what_changes": "the oxide", "about": "These values are gathered from the members' own records, and the series may have further members that aren't given here. A pair of members is compared in the methods that have both. The methods disagree on it if two put it in opposite orders, each by more than any stated margin, and it's otherwise too close to tell if one is within that margin. Signs are counted likewise. A percentage is null where the mean size is within the margin. Agreement between methods doesn't show that they're right.", "quantities": [{"quantity": "adsorption energy, in eV", "methods_and_checks": ["Plane-wave PAW DFT, with one adsorbate in a periodic slab's cell. A learned potential proposed the poses, r²SCAN+rVV10 relaxed the best, and the other functionals took its lowest structure, which they relaxed again on metals and left as it was elsewhere, so another form may be lower in them. Each value is for the lowest structure found in which the adsorbate stays whole, counted from the clean slab and the free adsorbate, and is negative for binding. A member that reacted in every start, or in effect in its lowest structure, is missing. Reactions weren't searched for and no barrier was calculated, so a member with no remark on a lower product may be only metastable too. Members can also differ in their cell, as each one's coverage shows, and unlike surfaces in their slab's thickness and in how fully they're ended."], "members": [{"member": "bare MgO(100)", "note": "0.7 per nm²; Ti bonded to the surface's O at 1.77 Å, with 1 Mg–O bond of the slab opened; its class is unchecked against measurements", "r²SCAN+rVV10": -2.31, "rev-vdW-DF2": -1.89, "RPBE-D3": -2.06, "HSE06-D3": -2.85, "ωB97M-V": -2.41}, {"member": "bare α-Al₂O₃(0001)", "note": "0.7 per nm²; Ti bonded to the surface's O at 1.96 Å, with 2 Ti–Cl bonds much stretched; its class is unchecked against measurements; its own record has a doubt", "r²SCAN+rVV10": -3.48, "rev-vdW-DF2": -3.15, "RPBE-D3": -3.04, "HSE06-D3": -3.72, "ωB97M-V": -3.47}, {"member": "bare anatase TiO₂(101)", "note": "0.9 per nm²; Ti bonded to the surface's O at 1.90 Å; its class is unchecked against measurements", "r²SCAN+rVV10": -1.78, "rev-vdW-DF2": -1.3, "RPBE-D3": -0.84, "HSE06-D3": -2.06, "ωB97M-V": -1.74}, {"member": "bare NiO(100)", "note": "0.7 per nm²; Ti bonded to the surface's O at 1.79 Å; its class is unchecked against measurements", "r²SCAN+rVV10": -2.83, "rev-vdW-DF2": -2.61, "RPBE-D3": -2.31, "HSE06-D3": -2.81}, {"member": "bare Cu₂O(111)", "note": "0.8 per nm²; Ti bonded to the surface's O at 1.90 Å; counted from a metastable form of the clean slab; its class is unchecked against measurements; its own record has a doubt", "r²SCAN+rVV10": -3.08, "rev-vdW-DF2": -2.71, "RPBE-D3": -2.66, "HSE06-D3": -3.47, "ωB97M-V": -3.16}, {"member": "bare wurtzite ZnO(10-10)", "note": "0.7 per nm²; Ti bonded to the surface's O at 1.87 Å; the search also met a lower product of a reaction, at -3.44 eV in r²SCAN+rVV10; its class is unchecked against measurements", "r²SCAN+rVV10": -3.33, "rev-vdW-DF2": -2.79, "RPBE-D3": -2.83, "HSE06-D3": -3.5, "ωB97M-V": -3.4}, {"member": "bare β-Ga₂O₃(010)", "note": "0.7 per nm²; Ti bonded to the surface's O at 1.93 Å, with 2 Ti–Cl bonds much stretched, with 1 Ga–O bond of the slab opened; counted from a metastable form of the clean slab; its class is unchecked against measurements; its own record has a doubt", "r²SCAN+rVV10": -3.4, "rev-vdW-DF2": -2.91, "RPBE-D3": -2.73, "HSE06-D3": -3.58, "ωB97M-V": -3.47}, {"member": "bare bixbyite Y₂O₃(111)", "note": "0.5 per nm²; Ti bonded to the surface's O at 1.73 Å; the search also met a lower product of a reaction, at -3.84 eV in r²SCAN+rVV10; its class is unchecked against measurements", "r²SCAN+rVV10": -3.7, "rev-vdW-DF2": -3.26, "RPBE-D3": -3.16, "HSE06-D3": -4.02, "ωB97M-V": -3.87}, {"member": "bare monoclinic ZrO₂(-111)", "note": "0.8 per nm²; Ti bonded to the surface's O at 1.74 Å; its class is unchecked against measurements", "r²SCAN+rVV10": -3.05, "rev-vdW-DF2": -2.56, "RPBE-D3": -2.27, "HSE06-D3": -3.39, "ωB97M-V": -3.29}, {"member": "bare α-MoO₃(010)", "note": "0.8 per nm²; no bond to the surface; its class is unchecked against measurements", "r²SCAN+rVV10": -0.38, "rev-vdW-DF2": -0.28, "RPBE-D3": -0.34, "HSE06-D3": -0.49, "ωB97M-V": -0.4}, {"member": "bare bixbyite In₂O₃(111)", "note": "0.6 per nm²; Ti bonded to the surface's O at 1.75 Å, with 1 Ti–Cl bond much stretched, with 1 In–O bond of the slab opened; the search also met a lower product of a reaction, at -3.20 eV in r²SCAN+rVV10; its class is unchecked against measurements; its own record has a doubt", "r²SCAN+rVV10": -2.5, "rev-vdW-DF2": -1.95, "RPBE-D3": -1.86, "HSE06-D3": -2.76, "ωB97M-V": -2.69}, {"member": "bare rutile SnO₂(110)", "note": "0.8 per nm²; Ti bonded to the surface's O at 2.04 Å, with 2 Ti–Cl bonds much stretched; the search also met a lower product of a reaction, at -3.74 eV in r²SCAN+rVV10; its class is unchecked against measurements; its own record has a doubt", "r²SCAN+rVV10": -2.12, "rev-vdW-DF2": -1.63, "RPBE-D3": -1.44, "HSE06-D3": -2.27, "ωB97M-V": -2.23}, {"member": "bare hexagonal La₂O₃(0001)", "note": "0.8 per nm²; Ti bonded to the surface's O at 1.73 Å; its class is unchecked against measurements", "r²SCAN+rVV10": -2.82, "rev-vdW-DF2": -2.34, "RPBE-D3": -2.09, "HSE06-D3": -3.36, "ωB97M-V": -2.93}, {"member": "bare monoclinic HfO₂(-111)", "note": "0.8 per nm²; Ti bonded to the surface's O at 1.75 Å; its class is unchecked against measurements", "r²SCAN+rVV10": -3.1, "rev-vdW-DF2": -2.56, "RPBE-D3": -2.26, "HSE06-D3": -3.38, "ωB97M-V": -3.31}, {"member": "bare monoclinic WO₃(001)", "note": "0.9 per nm²; Ti bonded to the surface's O at 2.03 Å; its class is unchecked against measurements", "r²SCAN+rVV10": -1.15, "rev-vdW-DF2": -0.85, "RPBE-D3": -0.5, "HSE06-D3": -1.09, "ωB97M-V": -1.06}], "agreement": {"margin": 0.05, "all methods": {"on_each_member's_sign": {"agree": 15, "disagree": 0}, "on_each_pair's_order": {"agree": 90, "disagree": 5, "too_close_to_tell": 10}}, "rev-vdW-DF2 against r²SCAN+rVV10": {"on_each_member's_sign": {"agree": 15, "disagree": 0}, "on_each_pair's_order": {"agree": 99, "disagree": 0, "too_close_to_tell": 6}, "mean_difference": 0.416, "mean_absolute_difference_as_percent_of_the_mean_size": 16.0, "mean_absolute_difference_in_changes_between_members_as_percent_of_their_mean_size": 13.8}, "RPBE-D3 against r²SCAN+rVV10": {"on_each_member's_sign": {"agree": 15, "disagree": 0}, "on_each_pair's_order": {"agree": 96, "disagree": 2, "too_close_to_tell": 7}, "mean_difference": 0.576, "mean_absolute_difference_as_percent_of_the_mean_size": 22.1, "mean_absolute_difference_in_changes_between_members_as_percent_of_their_mean_size": 25.5}, "HSE06-D3 against r²SCAN+rVV10": {"on_each_member's_sign": {"agree": 15, "disagree": 0}, "on_each_pair's_order": {"agree": 95, "disagree": 1, "too_close_to_tell": 9}, "mean_difference": -0.248, "mean_absolute_difference_as_percent_of_the_mean_size": 9.9, "mean_absolute_difference_in_changes_between_members_as_percent_of_their_mean_size": 19.3}, "ωB97M-V against r²SCAN+rVV10": {"on_each_member's_sign": {"agree": 14, "disagree": 0}, "on_each_pair's_order": {"agree": 87, "disagree": 0, "too_close_to_tell": 4}, "mean_difference": -0.0879, "mean_absolute_difference_as_percent_of_the_mean_size": 4.2, "mean_absolute_difference_in_changes_between_members_as_percent_of_their_mean_size": 10.5}}}]}